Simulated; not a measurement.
{"formula": "Ra(NH3)2(BH4)2", "space_group": "Pnc2", "property": "orbital make-up of the electronic states", "method": {"name": "r²SCAN+rVV10, with Löwdin's projections of the states", "program": "our DFT code", "known_error": "In our tests on 61 crystals, our DFT code and VASP agreed within 0.05 eV on a centre and 1 point on a share nine times in ten, but another choice of orbitals often changes a share by 10 to 60% of itself, and typically moves a centre by 0.1 eV, or by 0.3 for an early metal's d and 0.7 for a metal's p."}, "notes": ["Our DFT code projects the states on free atoms' orbitals, made orthogonal by Löwdin's method, and our own script averages over energy, so counts and shares are approximate.", "A shell's centre is the mean energy of the middle 80% of its filled states, over all its element's atoms, and its marks are the means around their 10% and 90% points. Its count includes its share of the bonds, so a formally empty shell has one too.", "What a shell has below the lowest energy that is counted, as in the 2s bands of N, O and F, is left out, so its count can be short.", "Energies are from the valence-band top, and states are counted down to −12 eV. A shell may have gaps between its marks, so its centre is a mean and needn't be a level. Weight in a distant band can pull a mark far out, and the centre too.", "The shares of the highest filled and the lowest empty state are means over any states that are degenerate with them. Those within 0.3 eV can differ, since a flatter band nearby can outweigh that state.", "The empty d shell of Ra is projected on for the shares, and not for the counts.", "The d shell of Ra is wide enough to take in part of the neighbours' states, so its weight in the filled states can be too high.", "The values leave out spin–orbit coupling.", "The remaining notes are on the crystal's structure and ground state.", "Nearly all the compounds of Ra from which the hull is built are copies of like elements' compounds, so a missing competing phase is likelier than usual.", "The gap in r²SCAN+rVV10 is typically 20 to 30% too narrow, by our tests."], "caution": "Some of these results are doubtful; see the notes after them.", "structure": {"cell": {"a": 6.734, "b": 6.73, "c": 8.409}, "sites": [["Ra", "2a", 0, 0, 0.0093], ["B", "4c", 0.2342, 0.2452, 0.2638], ["N", "4c", 0.3162, 0.6933, 0.0126], ["H", "4c", 0.1265, 0.1439, 0.3492], ["H", "4c", 0.1264, 0.1528, 0.6781], ["H", "4c", 0.2683, 0.56, 0.055], ["H", "4c", 0.3391, 0.1459, 0.8435], ["H", "4c", 0.336, 0.1345, 0.1825], ["H", "4c", 0.3732, 0.6639, 0.9031], ["H", "4c", 0.436, 0.7689, 0.5801]], "relaxed_in": "r²SCAN+rVV10", "starting_structure": "a guess, made by putting other elements into another crystal's structure, with its cell estimated from like compounds, by learned potentials and a fit to DFT's volumes"}, "values": {"filled_shells": {"B 2p": {"electrons_per_atom": 2.9, "centre_eV": -1.12, "lower_mark_eV": -2.1, "upper_mark_eV": -0.6}, "N 2p": {"electrons_per_atom": 4.4, "centre_eV": -3.4, "lower_mark_eV": -5.3, "upper_mark_eV": -0.2}, "H 1s": {"electrons_per_atom": 0.8, "centre_eV": -3.04, "lower_mark_eV": -6.6, "upper_mark_eV": -0.7}}, "shares_within_0.3_eV_of_the_valence_band_top_percent": {"N 2p": 81, "H 1s": 5, "B 2p": 3, "Ra 6d": 1, "the rest": 11}, "shares_within_0.3_eV_of_the_conduction_band_bottom_percent": {"H 1s": 20, "Ra 6d": 18, "B 2p": 2, "N 2p": 1, "the rest": 60}, "shares_of_the_highest_filled_state_percent": {"N 2p": 84, "H 1s": 3, "B 2p": 2, "the rest": 10}, "shares_of_the_lowest_empty_state_percent": {"H 1s": 19, "Ra 6d": 16, "B 2p": 2, "the rest": 62}}, "ground_state": {"method": "r²SCAN+rVV10", "program": "our DFT code", "energy_above_hull_meV_per_atom": 5, "magnetic_order": "none"}, "notes_on_the_results": {"notes": ["The rest of the states lies in shells that aren't named, such as most elements' outer s, or in no orbital, as between the atoms. At the conduction-band bottom it is so large that the named shells are a poor description. Most metals' empty p shells aren't projected on, so their neighbours' counts and shares take in part of that weight."]}, "run_times": {"this_property": ["Our DFT code, r²SCAN+rVV10 single point with density of states, 2 runs (38 atoms, 48 k-points, 567-point k-mesh for the density of states): 2.1 to 2.2 min each on 16 vCPUs (Intel Xeon).", "Of these, the runs added for the analysis of the shells (methods run: r²SCAN+rVV10) used 35 vCPU-minutes.", "Of these, the runs added for the analysis of the band edges (methods run: r²SCAN+rVV10) used 34 vCPU-minutes.", "A calculation may also rest on runs that weren't added for it."]}}